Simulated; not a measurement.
{"formula": "GeNb2Se4", "space_group": "P2_1/c", "property": "band gap", "method": {"name": "HSE06, without phonons or spin–orbit coupling, but for the values that name the coupling", "program": "dft", "known_error": "In our tests on 27 semiconductors to which it gave under 1 eV, HSE06 missed the measured gap by 0.2 eV on average."}, "notes": ["HSE06's band edges were sought on its k-mesh, at points where the ground state's bands lie at or near their edges, and where its own levels pointed to a narrower gap. So a place that symmetry doesn't fix is usually taken from those bands, and is only rough.", "The change that spin–orbit coupling makes to the gap is from HSE06 made self-consistent with it.", "Coordinates of k are in the reciprocal axes of the conventional cell."], "values": {"band_gap_eV": 0.22, "gap_type": "indirect", "valence_top_at": "Γ", "conduction_bottom_at": "near k = (0, 0.23, 0)", "least_direct_gap_eV": 0.34, "least_direct_gap_at": "Γ", "band_gap_with_spin_orbit_eV": 0.22, "least_direct_gap_with_spin_orbit_eV": 0.33}, "structure": {"cell": {"a": 6.15, "b": 7.711, "c": 13.78, "beta": 108.56}, "sites": [["Ge", "4e", 0.2503, 0.1261, 0.2507], ["Nb", "4e", 0.1432, 0.0339, 0.7496], ["Nb", "4e", 0.3567, 0.7139, 0.7501], ["Se", "4e", 0.0551, 0.2389, 0.3816], ["Se", "4e", 0.1315, 0.7365, 0.3811], ["Se", "4e", 0.3683, 0.5145, 0.1182], ["Se", "4e", 0.4442, 0.0148, 0.1192]], "relaxed_in": "r²SCAN+rVV10", "starting_structure": "a guess, made by putting other elements into another crystal's structure, and relaxing or resizing it with learned potentials"}, "ground_state": {"method": "r²SCAN+rVV10", "program": "dft", "energy_above_hull_meV_per_atom": 20, "band_gap_eV": 0.06, "magnetic_order": "none"}, "notes_on_the_results": {"notes": ["At their nearest, the two edges' k-points lie 0.19 Å⁻¹ apart."]}, "run_times": {"this_property": ["HSE06 single point with band energies, 6 runs (28 atoms): from 60 s (18 k-points, bands at 5 k-points) to 86 s (18 k-points, bands at 7 k-points) on 32 vCPUs, summing to 7.2 min.", "HSE06 single point with band energies, 3 runs (28 atoms, 8 k-points): from 42 s to 47 s (both of those: bands at 5 k-points) on 16 vCPUs (AMD EPYC), summing to 2.2 min.", "HSE06 single point, 2 runs (28 atoms): 43 s (30 k-points) and 45 s (18 k-points) on 32 vCPUs.", "HSE06 single point (28 atoms, 8 k-points): 36 s on 16 vCPUs (AMD EPYC).", "r²SCAN+SOC single point with band energies (28 atoms, 48 k-points, with a search for the band edges over many further k-points): 78 s on 16 vCPUs (AMD EPYC).", "HSE06+SOC single point with band energies, 3 runs (28 atoms, 18 k-points): from 5.3 min (bands at 2 k-points) to 11 min (bands at 7 k-points) on 16 vCPUs, summing to 26 min.", "r²SCAN single point (28 atoms, 16 k-points): 30 s on 4 vCPUs (AMD EPYC).", "r²SCAN single point (28 atoms, 72 k-points): 17 s on 16 vCPUs (AMD EPYC).", "r²SCAN single point with band energies, 3 runs (28 atoms, 40 k-points): from 14 s (bands at 10 k-points) to 44 s (bands at 65 k-points) on 16 vCPUs (AMD EPYC), summing to 82 s.", "Together these used 13 vCPU-hours."]}}